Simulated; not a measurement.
{"reaction": "RhCl3 + HI → RhHCl3I", "what": "Oxidative addition in the gas: the metal inserts into the I–H bond of HI.", "about": "One reaction of two uncharged molecules in the gas. The first is a precursor for atomic layer or chemical vapour deposition, a fragment of one or the product of its earlier exchanges, and the other a co-reactant, etchant, by-product or radical that it may meet. Such reactions run where doses overlap, and are only analogues of those on a surface. The reaction was listed by rule, so the same pair may react faster in another way, and its molecules may never have been made. Each is taken as a monomer, though some, such as BH3 and many of Al's, dimerise. Formulas show which atoms are joined, and no multiple bonds.", "method": {"program": "PySCF 2.15.1, in Gaussian basis sets with density fitting. Elements beyond Kr have scalar-relativistic core potentials, and lighter ones no relativity.", "search": "The learned potential OrbMol-v2 searched each molecule's shapes, conformers and spins. It sought the path from random guesses with the bonds half made, and by drawing the free molecules together, and followed each saddle down on both sides. Isomers of one complex are taken to interconvert freely.", "structures": "The lowest few forms of each molecule and the lowest path's saddles were relaxed in ωB97X-D3(BJ), in def2-TZVP with def2-SVP on C and H. So were that path's intermediates, and the reactants' complex and the deepest one where the potential binds them by over 34 kJ/mol, in one whole spin. That functional also gave the harmonic vibrations (by finite differences), the dipoles, the Mayer bond orders and the Hirshfeld charges, whose free atoms are spherical, spin-restricted Hartree–Fock ones.", "energies": "Single points on those structures in def2-TZVPD, with no counterpoise correction. ωB97M-V is the main method, and each molecule has the spin that is lowest in it. Open shells are unrestricted, and so is a singlet saddle, pair's complex or molecule with a partly filled d shell, where ωB97X-D3(BJ) finds that lower. Those states were tested for stability only in that functional, from which the others start. The d⁰ molecules of Cr, Ru and Os were tested too, unless a doubt says otherwise, but are taken as open shells only where all four functionals prefer that by 8 kJ/mol or more, since exact exchange favours it. Other singlet molecules are restricted and untested. r²SCAN has no exact exchange, and usually puts barriers too low. Spin–orbit coupling is left out, but for the levels of free O, OH and halogen atoms, which are from separate first-order PBE0 runs in our DFT code.", "CCSD(T)": "On restricted Hartree–Fock orbitals with a frozen core, in def2-TZVPP, plus MP2's change on going to def2-QZVPP. It isn't extrapolated to a complete basis. Transition metals' outer s and p shells, and the d shells of Ga to Br and In to I, are correlated in these valence bases with no counterpoise correction, which overbinds their saddles and complexes (by up to 26 kJ/mol, or 39%, in a few tests in MP2).", "thermal_terms": "Ideal gases at 1 bar, of rigid rotors with unscaled harmonic vibrations, each in one conformer. The entropy of modes under about 100 cm⁻¹ is damped by Grimme's formula. All the methods share these terms."}, "known_errors": ["Against measurements on small molecules, ωB97M-V missed three of our five marks. Its reaction enthalpies are off by 7 kJ/mol on average (8%) in 27 cases with no transition metal, which passed, and by 20 (24%) in 14 with one, which missed. Its 16 rates of abstraction are off threefold on average, which passed. Its 12 other rates are off twentyfold, and their changes between like cases by 106%, which missed. The worst are its only two of transition metals: Ti(NMe2)4 with NH3 is ten million times too slow, for no known reason, and Fe(CO)4 with H2, which changes spin, 20,000 times too fast. Its 20 activation energies are off by 7 kJ/mol (42%), which missed. In that order CCSD(T), which lacks that Ti case, is off by 6%, 16%, elevenfold, eightfold and 21%. Four more cases have no calculated rate. Nearly all the rates are of silanes and germanes, and none is of Mo, W, Ru, Rh or Ir, nor of an exchange between centres, a silylation, an addition to an oxo or a transfer of O.", "In 47 random cases with a rate, most of them small, a separate search from other random starts gave one over ten times higher in 1 (2%), by 300,000 times, and over ten times lower in 2.", "DFT refines only the potential's lowest saddle for a stage, unless that fails. "], "molecules": {"RhCl3": {"spin": "singlet", "other_spins_over_it_kJ_mol": {"triplet": {"ωB97M-V": 8.6, "PW6B95-D3(BJ)": -3.1, "PBE0-D3(BJ)": -10.5, "r²SCAN-D4": -22.6}, "quintet": {"ωB97M-V": 30.4, "PW6B95-D3(BJ)": 22.2, "PBE0-D3(BJ)": 11.1, "r²SCAN-D4": -10.9}}, "charges_e": ["Rh +0.47"], "dipole_D": 2.44, "symmetry_number": 3}, "HI": {"spin": "singlet", "reacting_bonds": ["I–H 1.61 Å, order 0.99"], "charges_e": ["I -0.06"], "dipole_D": 0.51, "symmetry_number": 1}, "RhHCl3I": {"spin": "triplet", "other_spins_over_it_kJ_mol": {"singlet, as one determinant that mixes spins (⟨S²⟩ is 1.01 in ωB97M-V), so the pure spin's gap can be twice this": {"ωB97M-V": 4.1, "PW6B95-D3(BJ)": 4.0, "PBE0-D3(BJ)": 4.1, "r²SCAN-D4": 3.7}}, "reacting_bonds": ["Rh–I 2.60 Å, order 0.70", "Rh–H 1.48 Å, order 0.92"], "charges_e": ["Rh +0.37"], "dipole_D": 3.13, "symmetry_number": 1}}, "the_parted_bond_in_the_product": "I–H 2.98 Å, order 0.00", "reaction_enthalpy_at_298_K_kJ_mol": {"ωB97M-V": -10.1, "PW6B95-D3(BJ)": -33.2, "PBE0-D3(BJ)": -44.5, "r²SCAN-D4": -65.6, "CCSD(T)": -29.1, "range": "55.5 kJ/mol, 152% of their mean size", "signs": "agree"}, "of_which_zero_point_kJ_mol": 8.9, "reaction_entropy_at_298_K_J_mol_K": -128.4, "ωB97M-V_reaction_free_energy_at_1_bar_kJ_mol": {"100 °C": 37.9, "200 °C": 50.8, "300 °C": 63.5, "400 °C": 76.1}, "paths": [{"whole_spin": "singlet", "tries": 240, "path": "None was found, which doesn't show that the reaction is slow.", "lowest_complexes_found": [{"what": "the reactants' complex", "enthalpy_over_the_free_reactants_at_298_K_kJ_mol": {"ωB97M-V": -53.5, "PW6B95-D3(BJ)": -54.0, "PBE0-D3(BJ)": -56.5, "r²SCAN-D4": -53.9, "range": "3.0 kJ/mol, 6% of their mean size", "signs": "agree"}, "entropy_at_298_K_J_mol_K": -123.9, "parting": ["I–H 1.61 Å, order 0.96"], "forming": ["Rh–I 2.67 Å, order 0.55", "Rh–H 3.38 Å, order 0.00"], "charge_on_the_first_reactants_atoms_e": -0.25}]}, {"whole_spin": "triplet", "tries": 192, "path": "The lowest found, which DFT didn't confirm whole, so it has no rate. A lower one may exist.", "stages": [{"no_saddle_in_DFT": "The potential has one between the reactants' complex and the product. DFT converged one from it, but its descents didn't reach those minima.", "electronic_energy_of_the_potentials_saddle_over_the_free_reactants_kJ_mol": {"ωB97M-V": 25.0, "PW6B95-D3(BJ)": -7.4, "PBE0-D3(BJ)": -21.7, "r²SCAN-D4": -61.3, "range": "86.3 kJ/mol, 299% of their mean size", "signs": "differ"}}]}], "doubts": ["Some of these results are doubtful; see the notes after them."], "notes_on_the_results": {"doubts": ["RhCl3 is lower as a triplet in PW6B95-D3(BJ) (3 kJ/mol) and PBE0-D3(BJ) (10 kJ/mol) and r²SCAN-D4 (23 kJ/mol), but every method's values are for the singlet.", "RhCl3 is lower as a quintet in r²SCAN-D4 (11 kJ/mol), but every method's values are for the singlet.", "In ωB97X-D3(BJ) RhHCl3I has a singlet form at least 83 kJ/mol lower, in which a new Cl–H bond has formed and a ligand has left the Rh, so it may not last."]}, "run_times": ["search over shapes, conformers and spins, with the learned potential OrbMol-v2, 3 runs (2 to 6 atoms): 7 to 43 s each on 4 vCPUs (AMD EPYC, Intel Xeon).", "ωB97X-D3(BJ) relaxations and vibrations, and single points in four functionals, in PySCF, 2 runs (4 to 6 atoms): 2,170 to 6,517 s each on 16 vCPUs (AMD EPYC).", "ωB97X-D3(BJ) relaxations and vibrations, and single points in four functionals, in PySCF (2 atoms): 11 s on 4 vCPUs (AMD EPYC).", "search for a reaction's path, with the learned potential OrbMol-v2, 4 runs (6 atoms): 93 to 226 s each on 16 vCPUs (AMD EPYC, Intel Xeon).", "ωB97X-D3(BJ) relaxation of a complex, its vibrations, and single points in four functionals, in PySCF (6 atoms): 410 s on 8 vCPUs (AMD EPYC).", "ωB97X-D3(BJ) saddle search and vibrations, and single points in four functionals, in PySCF (6 atoms): 2,758 s on 8 vCPUs (AMD EPYC).", "CCSD(T) in a triple-zeta basis, and MP2 in that and a quadruple-zeta one, in PySCF (4 atoms): 411 s on 8 vCPUs (AMD EPYC).", "CCSD(T) in a triple-zeta basis, and MP2 in that and a quadruple-zeta one, in PySCF (2 atoms): 5 s on 4 vCPUs (AMD EPYC).", "CCSD(T) in a triple-zeta basis, and MP2 in that and a quadruple-zeta one, in PySCF (6 atoms): 3,743 s on 16 vCPUs (AMD EPYC)."]}